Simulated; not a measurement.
{"formula": "Lu2Ta2O7", "space_group": "Fd-3m", "property": "lattice thermal conductivity", "of": {"temperature_K": 300}, "method": {"name": "harmonic phonons by finite displacements in r²SCAN", "program": "Our DFT code for the forces and phonopy 4.13 for the interpolation, with our own scripts for the force constants and sums", "known_error": "In our tests of r²SCAN, 11 of 136 crystals with a measured structure had an imaginary mode, and in 7 crystals whose lowest mode was at 20i to 73i cm⁻¹, VASP's lay within 9 cm⁻¹ of it."}, "notes": ["The electrons are smeared by 0.15 eV, which weakens any anomaly that comes from the Fermi surface.", "In a metal an imaginary mode can depend on the functional: in our test on a compound without moments, one of about 70i cm⁻¹ in r²SCAN was a real 75 in PBEsol.", "The k-points can move a metal's low modes far: in our tests a denser mesh raised one by half in one metal, and made a large imaginary one real in another.", "The values leave out spin–orbit coupling."], "caution": "Some of these results are doubtful; see the notes after them.", "values": {"conductivity_W_per_m_K": null}, "structure": {"origin_choice": 2, "cell": {"a": 10.145}, "sites": [["Lu", "16c", 0, 0, 0], ["Ta", "16d", 0.5, 0.5, 0.5], ["O", "8a", 0.125, 0.125, 0.125], ["O", "48f", 0.4015, 0.125, 0.125]], "relaxed_in": "r²SCAN", "starting_structure": "a guess, made by putting other elements into another crystal's structure, and relaxing or resizing it with learned potentials"}, "ground_state": {"method": "r²SCAN", "program": "our DFT code", "energy_above_hull_meV_per_atom": 126, "magnetic_order": "none"}, "notes_on_the_results": {"notes": ["No conductivity was calculated, since the Boltzmann equation needs every phonon to be real.", "The imaginary modes weren't calculated again with more k-points, although too few can make one where the bands are steep.", "There are imaginary modes at 3 of the 3 wavevectors that were calculated. The lowest calculated mode is 227i cm⁻¹ at Γ. It has 59% of its kinetic energy on O and 40% on Ta. O moves furthest. So the crystal, as calculated, would distort at 0 K, unless zero-point motion prevents it. Heat can make such a structure stable, which harmonic phonons can't show.", "The remaining notes are on the crystal's structure and ground state.", "The ground state's bands, in r²SCAN, touch or overlap only slightly, and that functional can close a real gap."]}, "run_times": {"this_property": ["Our DFT code, r²SCAN single point (22 atoms, 6×6×6 k-mesh): 18 s on 4 vCPUs (AMD EPYC).", "Our DFT code, r²SCAN single point, 19 runs: from 34 s (22 atoms, 6×6×6 k-mesh) to 2.6 min (44 atoms, 108 k-points) on 16 vCPUs (AMD EPYC), summing to 28 min.", "phonopy, phonon spectrum and thermal properties from given force constants (22 atoms): 3 s on 4 vCPUs (AMD EPYC).", "phonopy, phonon density of states from given force constants (22 atoms): 3 s on 4 vCPUs (AMD EPYC).", "Together these used 7.5 vCPU-hours."]}}